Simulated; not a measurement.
{"what": "One Ar atom of 15 eV hits a rearranged form of amorphous SiO₂ with F, along the normal, as an ion from a plasma would", "aimed_at": "a point 0.1 Å from the highest atom, which is F", "series": "Other records change one of the energy, the projectile, the angle, the aim and the surface.", "method": "Born–Oppenheimer dynamics on r²SCAN forces from plane-wave PAW DFT in VASP, at a cutoff of 400 eV, with the PAW files O_GW_new, Si_GW, H_GW, F_GW_new and Ar_GW, the Γ point, Gaussian smearing of 0.08 eV and no dipole correction. Our script moved the atoms by velocity Verlet, with a varying time step. The slab was relaxed in r²SCAN, to forces of 0.12 eV/Å, and starts at rest, with no thermal or zero-point motion. The Ar arrives as a neutral atom with 15 eV far from the surface, and stands for an ion that has been neutralised on its way in. The atoms at the slab's back are on weak springs, with friction and a mass of at least 16 daltons, so that they take up the shock as a deep solid would. Atoms over 6.8 Å to the side of the first contact have a weaker friction, which takes up what would have spread sideways, unless the projectile has touched them or they're off their sites. Spin-polarised states are tried as atoms come loose. They're also tried every 70 steps while a bond is broken. If a trial's state is lower, and the atom or group that gains the moment is loose, that gets the difference back as motion, having been pulled back by too high a state. Otherwise the difference is lost. Whatever comes clear of the slab is taken out of the cell, and its energy is corrected for the rest of its way by calculating it and the slab apart. The run ends 60 fs after the last atom had 1 eV or was on its way out, or at a limit of time or steps. It goes on for up to 510 fs after the hardest collision while a halogen, or a projectile heavier than He, is driven in and most of the energy is potential, since it may then rebound. If a bond has changed, an atom other than H is over 2 Å from its place, or the slab has gained or lost an atom, it's then relaxed with its back held, which is a sudden quench.", "surface": "The slab was cut from a glass that the learned potential PET-MAD-S 1.6 quenched from the melt, and that r²SCAN+rVV10 relaxed to zero stress. Its lower part is held, and the cut bonds there are capped with H or OH. That potential chose which silanols to condense, and annealed the top, and r²SCAN+rVV10 then chose among several forms. F took the place of every silanol's OH, and one Si bears two. This is one patch of 1.5 nm² of one glass, whose sites differ from each other and from other patches'. It has strained small rings, and hollows about 5 Å deep. Its highest filled level lies at its back. All that, and any count in its name, describes the surface as it was first made. A further search with nothing added, on learned potentials and then in DFT, found a rearranged form, which is the start here. Its energy against the first, in eV a cell, is -1.61 in r²SCAN+rVV10, -1.81 in RPBE and -1.60 in rev-vdW-DF2. Back bonds broken: 3 Si–O. New ones: 3 Si–O. A real surface needn't have this form. For this impact it was repeated sideways, to 2 times the area. The cell is Si₅₈O₁₀₈F₁₂H₁₂, over 290 Å², and 10.7 Å thick. Here only 38 atoms count as its back, and the rest are free.", "known_errors": "This is one trajectory, and no yield or mean. The first collision changes smoothly with the aim and the energy, but what leaves and what damage stays can change wholly with a shift of a few tenths of an Å, as a real surface's vibrations would bring. The surface is undamaged, where one under a plasma is soon disordered. The electrons stay in their ground state, so an ion's neutralisation energy and any heating of the electrons are left out. Along the part of its path that lies no more than 1 Å outside the slab, Lindhard and Scharff's formula puts the projectile's loss to them at 0.3 eV (2% of its energy), which is only a rough guide for so slow an atom, and ignores the slab's gap, which should lessen it. The usual cells' sizes and frictions were tested with the learned potential NEP89 and a ZBL repulsion, on 780 impacts of Ar at 25 to 75 eV on 13 surfaces, against cells of about 800 to 1,500 atoms, which for the amorphous ones were wider but no deeper. The projectile's fate was the same in 97%, and the energy that it kept differed by a mean 0.4% of the impact's. Where either cell lost an atom off its top, both lost as many in about 70%. The counts of broken bonds differed by 28% of their mean. This sort of impact hasn't been checked against measurements.", "doubts": ["Some of these results are doubtful; see the notes after them."], "depths": "Depths count down from the host's top, which is the highest atom of its own elements in the slab at rest, outside any loose molecule, and are negative above that. Bonds are judged by distance.", "first_atoms_near_the_line_of_flight_in_r²SCAN": [{"atom": "F", "depth_Å": -0.84, "off_the_line_by_Å": 0.1, "bonded_to": "1 Si", "its_shortest_bond_Å": 1.57, "Bader_charge_e": -0.82}, {"atom": "Si", "depth_Å": 0.43, "off_the_line_by_Å": 1.02, "bonded_to": "3 O and 1 F", "its_shortest_bond_Å": 1.57, "Bader_charge_e": 3.24}, {"atom": "O", "depth_Å": 1.64, "off_the_line_by_Å": 0.85, "bonded_to": "2 Si", "its_shortest_bond_Å": 1.62, "Bader_charge_e": -1.62}, {"atom": "Si", "depth_Å": 3.13, "off_the_line_by_Å": 1.48, "bonded_to": "4 O", "its_shortest_bond_Å": 1.62, "Bader_charge_e": 3.24}], "outcome_in_r²SCAN": "The Ar hasn't left by the end, when it's 2.7 Å beneath the host's top, with 0.1 eV of kinetic energy. Once relaxed it lies 1.5 Å beneath the host's top, 3.39 Å from the nearest F. Nothing leaves within 702 fs. Once relaxed, atoms of the slab that have moved by over 1 Å: 1 Si, 3 O and 1 F (the deepest began 4.6 Å beneath the host's top). The furthest move is 5.69 Å. Bonds between its remaining atoms that are broken: 1 Si–F. New ones: 1 Si–F and 1 Si–O (1.63 to 1.82 Å).", "the_trajectory_in_r²SCAN": {"fs": 702, "steps": 253, "the_projectile's_greatest_depth_Å": 2.87, "its_closest_approaches_Å": {"F": 1.68, "O": 2.76, "Si": 2.85}, "falls_to_a_lower_electronic_state": ["0.05 eV at 72 fs, of which 0.05 went back into motion"], "greatest_kinetic_energy_of_one_of_the_slab's_atoms_eV": {"O": {"in_the_trajectory": 1.39, "from_a_head-on_collision_of_two_free_atoms": 12.25}, "Si": {"in_the_trajectory": 2.43, "from_a_head-on_collision_of_two_free_atoms": 14.54}, "F": {"in_the_trajectory": 7.05, "from_a_head-on_collision_of_two_free_atoms": 13.11}}, "where_the_energy_is_at_the_end_eV": {"the_motion_of_all_that_left": 0.0, "the_motion_of_all_that_stayed": 1.82, "potential_energy": 5.25, "taken_up_by_friction": 8.61, "lost_in_changes_of_electronic_state": 0.0, "lost_by_the_total's_error": -0.68}, "some_steps": {"columns": ["fs", "the projectile's depth, Å", "its kinetic energy, eV", "its nearest atom, Å", "the slab's kinetic energy, eV", "the potential energy, eV"], "rows": [[1.3, -4.08, 15.0, "F 3.24", 0.0, 0.0], [8.9, -3.43, 14.87, "F 2.59", 0.0, 0.13], [16.7, -2.79, 12.97, "F 1.97", 0.12, 1.9], [24.0, -2.29, 5.92, "F 1.68", 2.72, 6.39], [28.1, -2.11, 2.44, "F 1.75", 6.17, 6.4], [69.5, -1.56, 0.24, "Si 3.09", 6.26, 8.54], [111.8, -1.14, 0.25, "Si 2.86", 5.61, 9.13], [153.2, -0.73, 0.28, "Si 2.95", 5.5, 9.02], [279.1, 0.34, 0.38, "F 3.20", 3.85, 8.01], [405.1, 1.4, 0.4, "O 3.52", 2.91, 6.95], [573.1, 2.66, 0.17, "O 2.99", 2.2, 5.76], [699.1, 2.72, 0.08, "F 2.68", 1.8, 5.22]]}}, "the_hardest_collision": {"about": "The step with the greatest force on the projectile, before anything had left. Its potential energy counts from the slab at rest and the projectile far away, and is a single point in each method on r²SCAN's structures.", "fs": 24.0, "depth_Å": -2.29, "nearest_atom": "F", "distance_Å": 1.68, "r²SCAN_force_eV_per_Å": 20.7, "the_projectile's_kinetic_energy_eV": 5.92, "potential_energy_eV": {"r²SCAN": 6.39, "r²SCAN+rVV10": 6.34, "PBEsol": 6.09, "RPBE": 6.67}, "the_methods'_spread": "0.58 eV, which is 4% of the impact's energy"}, "afterwards": {"about": "The slab was relaxed in r²SCAN to forces of 0.07 eV/Å, which can leave a few tenths of an eV of strain. The lasting energy is that of this slab over the untouched slab's and the free projectile's. The other methods' are single points on r²SCAN's structures.", "lasting_energy_eV (negative is downhill)": {"r²SCAN": 3.82, "r²SCAN+rVV10": 3.68, "PBEsol": 3.42, "RPBE": 3.36}, "methods_on_its_sign": "they agree", "starting_places_with_no_like_atom_within_1_Å": "1 Si, 3 O and 1 F", "the_projectile's_place": "1.41 -2.44 -1.53", "the_furthest_moves_of_over_1_Å": ["F from -0.08 0.07 0.84 to 2.91 -0.60 -3.95", "Si from -0.67 0.77 -0.43 to -1.36 1.61 -1.29", "O from -0.70 0.45 -4.19 to -1.60 0.53 -4.92", "O from 1.92 0.11 -4.56 to 0.91 0.54 -4.31", "O from -0.79 -0.31 -1.64 to -1.24 0.38 -2.28"]}, "tests": [{"test": "The whole impact again in PBEsol, on the slab relaxed in that at the same lattice", "outcome": "The Ar hasn't left by the end, when it's 0.9 Å beneath the host's top, with 0.2 eV of kinetic energy. Once relaxed it lies 0.9 Å beneath the host's top, 3.62 Å from the nearest F. Nothing leaves within 703 fs. Once relaxed, atoms of the slab that have moved by over 1 Å: 1 Si and 1 F (the deepest began 0.5 Å beneath the host's top). The furthest move is 6.58 Å. Bonds between its remaining atoms that are broken: 1 Si–F. New ones: 1 Si–F and 1 Si–O (1.73 to 1.83 Å).", "the_projectile's_greatest_depth_Å": 2.21, "the_fastest_recoil_eV": 8.47}, {"test": "The whole impact again in RPBE, on the slab relaxed in that at the same lattice", "outcome": "The Ar is reflected, and keeps 0.52 eV (3.5% of its energy). Nothing else leaves within 501 fs. Once relaxed, atoms of the slab that have moved by over 1 Å: 1 Si and 1 F (the deepest began 0.5 Å beneath the host's top). The furthest move is 6.38 Å. Bonds between its remaining atoms that are broken: 1 Si–F. New ones: 1 Si–F and 1 Si–O (1.67 to 1.84 Å).", "the_projectile's_greatest_depth_Å": -0.84, "the_fastest_recoil_eV": 8.61}, {"test": "The whole impact again in r²SCAN, with time steps half as long", "outcome": "The Ar hasn't left by the end, when it's 2.7 Å beneath the host's top, with 0.1 eV of kinetic energy. Once relaxed it lies 1.4 Å beneath the host's top, 3.42 Å from the nearest F. Nothing leaves within 701 fs. Once relaxed, atoms of the slab that have moved by over 1 Å: 1 Si, 3 O and 1 F (the deepest began 4.6 Å beneath the host's top). The furthest move is 5.69 Å. Bonds between its remaining atoms that are broken: 1 Si–F. New ones: 1 Si–F and 1 Si–O (1.64 to 1.82 Å).", "the_projectile's_greatest_depth_Å": 2.96, "the_fastest_recoil_eV": 7.11}], "starting_structure": {"about": "36 atoms at and beneath the first contact, relaxed in r²SCAN. All places are in Cartesian Å, with x and y from the aim, and z from the host's top. The line of flight crosses x = y = 0 at z = 0.78.", "cell": [[11.864, 12.041, 0.0], [-12.232, 12.041, 0.0], [0.0, 0.0, 24.7]], "r²SCAN_gap_on_these_k-points_eV": 6.52, "atoms": ["F -0.08 0.07 0.84", "F -4.27 2.82 0.21", "O -2.14 1.30 0.00", "F 4.27 -3.88 0.00", "F -3.75 -5.31 -0.19", "Si -0.67 0.77 -0.43", "F 2.87 1.71 -0.51", "Si -3.42 1.92 -0.76", "O 0.30 1.99 -0.82", "O 1.94 4.05 -1.22", "O -4.39 0.73 -1.27", "Si 1.75 2.46 -1.35", "F -4.24 -1.84 -1.39", "O -0.79 -0.31 -1.64", "O -2.85 2.79 -1.99", "Si -4.32 -0.54 -2.26", "Si 2.17 5.25 -2.29", "O 4.53 -3.62 -2.56", "O 0.73 5.80 -2.78", "Si -3.16 4.12 -2.86", "O 1.90 2.09 -2.91", "Si -1.36 -0.60 -3.13", "O -1.76 4.87 -3.13", "O -5.68 -0.65 -3.13", "O -2.97 -0.45 -3.16", "O 4.23 0.97 -3.39", "O -0.92 -2.10 -3.55", "O -0.94 -4.71 -3.79", "Si 2.80 1.38 -4.04", "O -0.70 0.45 -4.19", "Si -1.42 -3.34 -4.48", "O 1.92 0.11 -4.56", "O -3.03 -3.26 -4.59", "Si 0.48 0.37 -5.29", "O 0.60 1.74 -6.14", "O 0.17 -0.79 -6.35"]}, "notes_on_the_results": {"doubts": ["The total energy rose by up to 0.70 eV (5% of the impact's energy).", "The run reached its limit of time at 702 fs, while an atom was still fast or loose or might rebound, so more might yet have happened."]}, "run_times": ["r²SCAN relaxation in VASP, 2 runs (190 atoms): 3,731 to 4,796 s each on 32 vCPUs (AMD EPYC, Intel Xeon).", "single points of a free atom or molecule in VASP, in several spin states (r²SCAN) (1 atoms): 32 s on 16 vCPUs (AMD EPYC).", "a leg of a r²SCAN trajectory in VASP, 21 runs (191 atoms): 5,091 to 11,341 s each on 32 vCPUs (AMD EPYC, Intel Xeon).", "single points in VASP (r²SCAN, r²SCAN+rVV10, PBEsol, RPBE), 3 runs (190 to 191 atoms): 552 to 1,447 s each on 32 vCPUs (AMD EPYC, Intel Xeon).", "single points of a free atom or molecule in VASP, in several spin states (r²SCAN, r²SCAN+rVV10, PBEsol, RPBE) (1 atoms): 54 s on 16 vCPUs (AMD EPYC).", "r²SCAN relaxation in VASP, after an impact, 2 runs (191 atoms): 4,288 to 8,232 s each on 32 vCPUs (AMD EPYC).", "r²SCAN single point in VASP, with Bader's charges by critic2 (190 atoms): 680 s on 32 vCPUs (AMD EPYC).", "PBEsol relaxation in VASP, 2 runs (190 atoms): 2,673 to 3,696 s each on 32 vCPUs (AMD EPYC).", "single points of a free atom or molecule in VASP, in several spin states (PBEsol) (1 atoms): 13 s on 16 vCPUs (AMD EPYC).", "a leg of a PBEsol trajectory in VASP, 3 runs (191 atoms): 6,540 to 7,325 s each on 32 vCPUs (AMD EPYC, Intel Xeon).", "PBEsol relaxation in VASP, after an impact (191 atoms): 1,831 s on 32 vCPUs (AMD EPYC).", "RPBE relaxation in VASP, 2 runs (190 atoms): 3,610 to 4,925 s each on 32 vCPUs (AMD EPYC).", "single points of a free atom or molecule in VASP, in several spin states (RPBE) (1 atoms): 24 s on 16 vCPUs (AMD EPYC).", "a leg of a RPBE trajectory in VASP, 3 runs (191 atoms): 7,014 to 7,458 s each on 32 vCPUs (AMD EPYC, Intel Xeon).", "RPBE relaxation in VASP, after an impact (190 atoms): 1,914 s on 32 vCPUs (AMD EPYC)."]}